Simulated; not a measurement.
{"material": "Im-3m W(111) on P-3m1 ZrSe₂(0001)", "family": "metals on semiconductors and insulators", "design": {"substrate": "ZrSe2", "film": "W", "fit": 1}, "method": "One abrupt interface between two stoichiometric slabs in vacuum, at 0 K, with the film strained to the substrate. Indices are on the axes of each space group's standard setting. Each crystal was relaxed beforehand in r²SCAN+rVV10 in VASP. The learned potential PET-MAD ranked its faces and endings, and with D3 chose the arrangement, and but for magnetic metals and some other magnets set the film's thinning and inner displacements and each slab's far face, which DFT holds as they are. r²SCAN+rVV10 in our DFT code (PAW, 480 eV, dipole correction) relaxed up to 6 Å on each side of the interface, and the same atoms of each slab alone, for up to three pairs of endings. The values are those of the pair with the highest work of separation less the cost of its two cuts, which is the potential's less what the bare slabs gain in DFT. Band edges are those of the unstrained bulk crystals in HSE06, plus any spin–orbit shift from r²SCAN in VASP, lined up by the atoms' potentials in each slab's middle, and followed to the interface along any field there.", "check_against_measurements": {"summary": "The barriers were compared with published measurements on 249 pairs, whatever face was measured and with a pair's two barriers related by its measured gap, and were 0.45 eV off for electrons and 0.53 for holes (root mean square), with the largest misses on wide gaps. Their differences between two substrates under one metal beat predicting none, though for electrons only narrowly without the gaps of over 5 eV, but those between two metals on one substrate didn't: they were 0.44 eV off against 0.38, though 70% of those measured at 0.2 eV or more had the right sign. The works were compared with those of 62 pairs, mostly from liquid drops on ceramics or glass and then raised by 28% (the median by which the solid metals' calculated surface energies exceed their liquids' measured surface tensions), and were 0.76 J/m² too high on average, most of all on nitrides, SiC and diamond, and their differences were worse than predicting none (1.04 against 0.54 J/m²). The dipole is unchecked. Where two metals' barriers were calculated to differ by 0.65 eV or more, the measured difference was typically a third of that, so a ranking of metals is the calculation's, and may not hold in real contacts. The 25 electron barriers that were calculated at 0.6 eV or less, with 1.5 eV or more for holes, were 0.5 eV too low on average. About a fifth of the library was added after this comparison: most of its magnets, ordered alloys and semimetals, every crystal of over 24 atoms, and those with Pr, Nd or a noble gas. Eleven electron barriers with those metals, seven of them Cr's, were then 0.77 eV off, or 0.43 without Cr on BN, which was 2.2 eV too low. Three more were stopped unfinished.", "properties": {"electron barrier": {"bar": "missed, with an error in a change of substrate of 0.63 eV, against a bar of 0.40 and 1.31 for predicting no change", "least_change_taken_as_resolved": "0.65 eV"}, "hole barrier": {"bar": "missed, with an error in a change of substrate of 0.80 eV, against a bar of 0.40 and 1.71 for predicting no change", "least_change_taken_as_resolved": "0.8 eV"}}, "failed": {"a barrier's change between two metals on one substrate": "an error of 0.44 eV, against a bar of 0.40 and 0.38 for predicting no change", "work of separation": "an error in a change of 1.04 J/m², against a bar of 0.45 and 0.54 for predicting no change"}}, "known_limit": "Against measurements of liquid metals on crystals with a gap, this method's works of separation did worse than predicting no change. They are those of ideal, clean faces, and can be many times the measured ones, above all on diamond, SiC and nitrides.", "warnings": ["Nothing tests how far the two crystals would react in time, or whether this interface could be grown. Other faces, endings or oxygen contents can give very different values."], "caution": "Some of these results are doubtful; see the notes after them.", "substrate": {"formula": "ZrSe2", "space_group": "P-3m1", "lattice_lengths_A": [3.796, 3.796, 6.192], "face": "(0001)", "cells_in_the_ending": 1, "outer_planes_before_relaxing": "Se, Zr at 1.6 Å", "on_the_relaxed_bare_face": "each element's outermost atom lies at a depth of 0.0 Å for Se and 1.6 Å for Zr", "hse06_gap_eV": 0.85, "r2scan_rvv10_gap_without_spin_orbit_coupling_eV": 0.6, "spin_orbit_coupling_included": true, "bare_ionisation_energy_eV": 5.94, "bare_electron_affinity_eV": 5.1}, "film": {"formula": "W", "space_group": "Im-3m", "lattice_lengths_A": [3.159, 3.159, 3.159], "face": "(111)", "cells_in_the_ending": 1, "outer_planes_before_relaxing": "W, W at 0.9 Å, W at 1.8 Å, W at 2.7 Å", "note": "The lattice lengths are the unstrained crystal's, and the bare levels the strained film's.", "bare_work_function_eV": 4.29}, "fit": "3 cells of W(111) on 4 of ZrSe₂(0001), with [11-2] along [11-20], in 49.9 Å² and 87 atoms; the film is strained by −1.9% and −1.9% in the plane and +1.8% along its normal", "values": {"electron_barrier_eV": 0.15, "hole_barrier_eV": 0.69, "work_of_separation_J_per_m2": 1.66, "shortest_distance_across_A": 2.39, "interface_dipole_eV": -0.96}, "standard_errors": {"electron_barrier_eV": 0.2, "hole_barrier_eV": 0.2, "interface_dipole_eV": 0.2}, "definitions": {"electron_barrier_eV": "The substrate's conduction edge less the Fermi level.", "hole_barrier_eV": "The Fermi level less the substrate's valence edge.", "work_of_separation_J_per_m2": "The energy to part the interface into two relaxed slabs, with the film still strained.", "shortest_distance_across_A": "The shortest distance between an atom of the substrate and one of the film.", "interface_dipole_eV": "How far joining raises the film's levels against the substrate's, from where a common vacuum level puts them.", "standard_errors": "Rough allowances for tied endings, a field in a slab, charge in r²SCAN's bands or a semimetal's gap on the k-mesh. They aren't statistical, and leave out the method's own error."}, "search": ["the learned potential PET-MAD, with D3's dispersion, relaxed 32 placings, and has a work of separation of 2.00 J/m² for this one", "ZrSe₂ ends, before relaxing and in one cell of its face, in Se, Zr at 1.6 Å"], "other_endings": [], "bonding": "shortest distance across 2.39 Å (W–Se, the film's atom first); contacts within 1.17 times their covalent radii and 0.7 Å of both atoms' shortest: W–Se 20.0 per nm² at 2.39–2.84 Å, W–Zr 2.0 per nm² at 3.36 Å", "structure": {"cell_A": [[7.592, 0.0, 0.0], [-3.796, 6.575, 0.0], [0.0, 0.0, 48.0]], "symbols": "Se Zr Se Se Zr Se Se Zr Se Se Zr Se Se Zr Se Se Zr Se Se Zr Se Se Zr Se Se Zr Se Se Zr Se Se Zr Se Se Zr Se Se Zr Se Se Zr Se Se Zr Se Se Zr Se W W W W W W W W W W W W W W W W W W W W W W W W W W W W W W W W W W W W W W W", "substrate_atoms": 48, "positions_from_the_learned_potential_A": [[1.9, 1.1, 6.88], [3.79, 6.57, 8.45], [-0.0, 2.19, 10.0], [1.9, 1.1, 13.02], [0.0, 0.0, 14.59], [-0.0, 2.19, 16.16], [1.9, 1.1, 19.21], [0.0, 0.0, 20.78], [-0.0, 2.19, 22.35], [1.88, 1.08, 25.36], [7.57, 0.03, 26.9], [-0.13, 2.22, 28.65], [0.0, 4.38, 6.88], [5.69, 3.28, 8.45], [-1.9, 5.48, 10.0], [-0.0, 4.38, 13.02], [-1.9, 3.29, 14.59], [-1.9, 5.48, 16.16], [-0.0, 4.38, 19.21], [-1.9, 3.29, 20.78], [-1.9, 5.48, 22.35], [0.01, 4.36, 25.18], [-1.8, 3.45, 26.85], [-1.87, 5.64, 28.65], [5.7, 1.1, 6.88], [-0.0, 6.57, 8.45], [3.79, 2.19, 10.0], [5.69, 1.1, 13.02], [3.8, -0.0, 14.59], [3.8, 2.19, 16.16], [5.69, 1.1, 19.21], [3.8, -0.0, 20.78], [3.8, 2.19, 22.35], [5.71, 1.13, 25.38], [0.02, 6.43, 26.8], [3.82, 2.17, 28.13], [3.8, 4.38, 6.88], [1.89, 3.28, 8.45], [1.9, 5.48, 10.0], [3.8, 4.38, 13.02], [1.9, 3.29, 14.59], [1.9, 5.48, 16.16], [3.8, 4.38, 19.21], [1.9, 3.29, 20.78], [1.9, 5.48, 22.35], [3.77, 4.43, 25.37], [1.77, 3.33, 26.84], [1.94, 5.41, 28.65], [3.75, 2.26, 41.12], [1.22, 2.26, 40.37], [2.49, 0.07, 39.54], [-0.04, 4.45, 38.58], [1.22, 2.26, 37.64], [2.49, 0.07, 36.72], [3.75, 2.26, 35.79], [1.21, 2.26, 34.85], [2.48, 0.06, 33.94], [3.75, 2.26, 33.08], [1.23, 2.26, 32.08], [2.48, 0.05, 31.19], [3.75, 2.26, 30.52], [-0.04, 4.45, 41.12], [5.02, 4.45, 40.37], [6.28, 2.26, 39.54], [7.55, 0.07, 38.58], [5.02, 4.45, 37.64], [6.28, 2.26, 36.72], [-0.05, 4.45, 35.79], [-2.57, 4.46, 34.85], [-1.3, 2.26, 33.94], [-0.04, 4.45, 32.96], [5.01, 4.44, 32.08], [-1.29, 2.25, 31.19], [-0.05, 4.44, 30.22], [7.55, 0.07, 41.12], [5.02, 0.07, 40.37], [2.49, 4.45, 39.54], [3.75, 2.26, 38.58], [5.02, 0.07, 37.64], [2.49, 4.45, 36.72], [7.55, 0.07, 35.79], [5.02, 0.06, 34.85], [2.48, 4.46, 33.94], [7.55, 0.06, 32.97], [5.01, 0.07, 32.08], [2.48, 4.47, 31.19], [7.55, 0.06, 30.25]], "relaxed_positions_A": [[1.9, 1.1, 6.88], [3.79, 6.57, 8.45], [-0.0, 2.19, 10.0], [1.9, 1.1, 13.02], [0.0, 0.0, 14.59], [0.0, 2.19, 16.16], [1.9, 1.1, 19.21], [0.0, 0.0, 20.78], [0.0, 2.19, 22.35], [1.86, 1.08, 25.32], [7.58, 0.02, 26.95], [-0.12, 2.24, 28.65], [0.0, 4.38, 6.88], [5.69, 3.28, 8.45], [-1.9, 5.48, 10.0], [0.0, 4.38, 13.02], [-1.9, 3.29, 14.59], [-1.9, 5.48, 16.16], [0.0, 4.38, 19.21], [-1.9, 3.29, 20.78], [-1.9, 5.48, 22.35], [0.01, 4.37, 25.22], [-1.85, 3.38, 26.82], [-1.85, 5.62, 28.64], [5.7, 1.1, 6.88], [-0.0, 6.57, 8.45], [3.79, 2.19, 10.0], [5.69, 1.1, 13.02], [3.8, 0.0, 14.59], [3.8, 2.19, 16.16], [5.69, 1.1, 19.21], [3.8, 0.0, 20.78], [3.8, 2.19, 22.35], [5.73, 1.11, 25.34], [-0.0, 6.5, 26.78], [3.81, 2.17, 28.19], [3.8, 4.38, 6.88], [1.89, 3.28, 8.45], [1.9, 5.48, 10.0], [3.8, 4.38, 13.02], [1.9, 3.29, 14.59], [1.9, 5.48, 16.16], [3.8, 4.38, 19.21], [1.9, 3.29, 20.78], [1.9, 5.48, 22.35], [3.77, 4.44, 25.34], [1.83, 3.31, 26.83], [1.93, 5.4, 28.65], [3.75, 2.26, 41.19], [1.22, 2.26, 40.43], [2.49, 0.06, 39.61], [-0.04, 4.45, 38.65], [1.22, 2.26, 37.71], [2.49, 0.07, 36.78], [3.75, 2.26, 35.85], [1.21, 2.26, 34.91], [2.48, 0.06, 34.0], [3.75, 2.26, 33.13], [1.23, 2.25, 32.13], [2.47, 0.05, 31.24], [3.75, 2.27, 30.58], [-0.04, 4.45, 41.19], [5.02, 4.45, 40.43], [6.28, 2.26, 39.61], [7.55, 0.07, 38.65], [5.02, 4.45, 37.71], [6.28, 2.26, 36.78], [-0.05, 4.45, 35.85], [-2.57, 4.46, 34.91], [-1.3, 2.26, 34.0], [-0.04, 4.45, 33.04], [5.01, 4.44, 32.13], [-1.29, 2.25, 31.24], [-0.05, 4.44, 30.35], [7.55, 0.07, 41.19], [5.02, 0.07, 40.43], [2.49, 4.45, 39.61], [3.75, 2.26, 38.65], [5.02, 0.07, 37.71], [2.49, 4.45, 36.78], [7.55, 0.07, 35.85], [5.02, 0.06, 34.91], [2.48, 4.46, 34.0], [7.55, 0.06, 33.05], [5.01, 0.07, 32.13], [2.47, 4.48, 31.24], [7.55, 0.06, 30.3]], "largest_force_eV_per_A": 0.023}, "notes_on_the_results": {"warnings": ["The Fermi level has reached r²SCAN's own conduction band, whose carriers hold it back, so the barriers are less sure. The edges are read just behind the relaxed atoms."]}, "run_times": ["structure search with the learned potential PET-MAD and D3 (87 atoms): 115 s on 16 vCPUs (AMD EPYC).", "r²SCAN+rVV10 potentials and edges of a bulk crystal in our DFT code (3 atoms): 6 s on 16 vCPUs (AMD EPYC).", "HSE06 band edges of a bulk crystal in our DFT code (3 atoms): 7 s on 16 vCPUs (AMD EPYC).", "r²SCAN+rVV10 relaxation of a slab in our DFT code, 3 runs (39 to 87 atoms): 125 to 968 s each on 16 vCPUs (Intel Xeon).", "r²SCAN+rVV10 single point of a slab in our DFT code, 3 runs (39 to 87 atoms): 53 to 1,219 s each on 16 vCPUs (Intel Xeon)."]}